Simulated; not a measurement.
{"property": "segregation of a dopant, solute or vacancy to a planar fault", "host": "SiC", "host_structure": "4H", "fault": "quadruple Shockley stacking fault (4,4) on (0 0 0 1)", "guest": "Tl on a site of Si, at a charge of −1", "series": ["Guests on sites of Si at the quadruple Shockley stacking fault (4,4) on (0 0 0 1) in 4H-SiC"], "definition": "A segregation energy is that of the cell with the guest at a site, less that with it at the reference, 14.2 Å from the fault's middle. A negative one means that the fault binds the guest. The fault's numbers are Zhdanov's, counted towards the Si face. The cell has a uniform background of opposite charge, and no free carriers. The record is for this charge alone, which needn't be the stable one. The fault is polar: in r²SCAN an electron's potential energy steps by −0.251 eV across it, as the height rises towards the cation face. So a negative guest lies 0.251 eV higher anywhere below the fault, until free carriers screen the step. Its energies are shifted to count from the crystal on the other side, with the repeated cell's own field taken out. Every method takes r²SCAN's step, so they agree more than they otherwise would. The perfect crystal has two unlike sites, and the reference is the lower, which is hexagonal. Far from the fault the cubic one lies 0.087 eV higher in r²SCAN, and that much of such a site's energy isn't the fault's doing.", "method": "r²SCAN in VASP 6.6.1, with plane waves and PAW, in a fixed periodic cell of 288 sites, in which the faults lie 30 Å apart and the guest 10.7 Å from its images. The learned potential PET-MAD, which knows no charge, relaxed 24 starts, with the guest or its neighbours pushed off each site. r²SCAN relaxed every atom, from each ideal site, shaken and without symmetry. It took the PAW files C, Si and Tl_d, and our own optimiser moved the atoms. Any Bader charges are critic2's, on VASP's grid, and any moments are within the PAW spheres. The plane waves had a cutoff of 500 eV, with Gaussian smearing of 0.01 eV, and energies are taken to zero width. The k-mesh was 2×2×1, shifted off Γ. Each final structure was run with and without spin, unless it had closed shells and a gap of over 0.4 eV, and the lower state kept. HSE06 and PBEsol repeated the main sites as single points on r²SCAN's structures, at 500 and 500 eV. The structures were scaled by 1.001 for PBEsol, which brings the pure host to that functional's own volume. HSE06 began from r²SCAN's spin, at the one k-point (¼, ¼, ¼) and with a coarser grid for the orbitals, and its energies add r²SCAN's change from those to its own mesh and grid. There is no spin–orbit coupling, and no vibration or temperature. Neighbours are listed out to 2.30 Å, or to 1.22 times the nearest one's distance if that is more. The clean fault's and the perfect crystal's values are from smaller cells, with their own meshes and cutoffs. VASP's warning BRMIX is harmless where it comes from starting a charged cell with neutral atoms' densities.", "known_errors": "No segregation energy has been checked against a measurement. Wider or longer cells moved ten guests' energies by 0.003 eV (3%) on average, and at most by 0.019. A search with about three times the starts, and harder shakes, changed one of 32 cases drawn at random by over 0.01 eV: an interstitial H, by 0.08. None of those guests had a lone pair. Any checks and tests that are quoted were made in another program, our DFT code, on like cells. On 33 cases in semiconductors, the two programs' segregation energies differed on average by 0.005 eV (2%) in r²SCAN and 0.004 (2%) in HSE06, and at most by 0.04 of 1.5 eV.", "segregation_energy_on_the_site_nearest_the_fault's_middle_eV": {"r2SCAN": 0.118, "HSE06": 0.119, "PBEsol": 0.115}, "agreement": "The methods agree on the sign. They span 0.004, or 3% of their mean size.", "sites": [{"height_ang": -0.95, "segregation_energy_eV": {"r2SCAN": 0.118, "HSE06": 0.119, "PBEsol": 0.115}, "r2SCAN": {"without_the_guest": {"stacking": "hexagonal", "neighbours_ang": "3 C at 1.885, 1 C at 1.893"}, "neighbours_ang": "3 C at 2.163, 1 C at 2.173", "move_off_the_site_ang": 0.0, "bader_charge_e": 0.8, "gap_on_a_mesh_that_misses_the_band_edges_eV": 2.0}}, {"height_ang": 1.57, "segregation_energy_eV": {"r2SCAN": 0.211, "HSE06": 0.214, "PBEsol": 0.214}, "r2SCAN": {"without_the_guest": {"stacking": "cubic", "neighbours_ang": "4 C at 1.884"}, "neighbours_ang": "1 C at 2.158, 3 C at 2.173", "move_off_the_site_ang": 0.04, "bader_charge_e": 0.8, "gap_on_a_mesh_that_misses_the_band_edges_eV": 2.08}}, {"height_ang": -3.46, "segregation_energy_eV": {"r2SCAN": 0.203}, "r2SCAN": {"without_the_guest": {"stacking": "cubic", "neighbours_ang": "4 C at 1.884"}, "neighbours_ang": "3 C at 2.160, 1 C at 2.173", "move_off_the_site_ang": 0.0, "bader_charge_e": 0.8, "gap_on_a_mesh_that_misses_the_band_edges_eV": 1.91}}, {"height_ang": 4.09, "segregation_energy_eV": {"r2SCAN": 0.144}, "r2SCAN": {"without_the_guest": {"stacking": "cubic", "neighbours_ang": "3 C at 1.883, 1 C at 1.888"}, "neighbours_ang": "3 C at 2.161, 1 C at 2.170", "move_off_the_site_ang": 0.01, "bader_charge_e": 0.8, "gap_on_a_mesh_that_misses_the_band_edges_eV": 1.98}}, {"height_ang": -13.53, "segregation_energy_eV": {"r2SCAN": 0.338}, "r2SCAN": {"without_the_guest": {"stacking": "cubic", "neighbours_ang": "4 C at 1.884"}, "neighbours_ang": "1 C at 2.160, 3 C at 2.172", "move_off_the_site_ang": 0.04, "bader_charge_e": 0.8, "gap_on_a_mesh_that_misses_the_band_edges_eV": 1.86}}, {"height_ang": 14.15, "role": "the reference", "stands_at_eV": 0.0, "r2SCAN": {"without_the_guest": {"stacking": "hexagonal", "neighbours_ang": "3 C at 1.885, 1 C at 1.892"}, "neighbours_ang": "3 C at 2.163, 1 C at 2.171", "move_off_the_site_ang": 0.01, "bader_charge_e": 0.8, "gap_on_a_mesh_that_misses_the_band_edges_eV": 1.88}}], "clean_fault_r2SCAN": {"energy_mJ_per_m2": -4.2, "expansion_along_the_normal_ang": -0.015, "volume_for_each_site_ang3": 10.31}, "perfect_crystal_r2SCAN": {"space_group": "P6_3mc (186)", "unstrained_cell_to_which_the_indices_refer": {"a_ang": 3.076, "b_ang": 3.076, "c_ang": 10.071, "alpha": 90.0, "beta": 90.0, "gamma": 120.0}, "bulk_modulus_at_fixed_shape_and_sites_GPa": 228, "unstrained_gap_on_its_own_denser_mesh_eV": 2.61}, "structures_r2SCAN": {"about": "The atoms are those nearest the guest, in Å from it, with z along the fault's normal.", "cell_ang": [[9.228, -5.328, 0.0], [0.0, 10.655, 0.0], [0.0, 0.0, 30.199]], "at_a_height_of_-0.95_ang": ["Tl 0.000 0.000 0.000", "C -1.763 -1.018 -0.733", "C 0.000 2.035 -0.733", "C 1.763 -1.018 -0.733", "C 0.000 0.000 2.173", "Si 1.536 2.710 -0.018", "Si 3.115 -0.025 -0.018", "Si -1.579 -2.685 -0.018", "Si 1.579 -2.685 -0.018", "Si -3.115 -0.025 -0.018", "Si -1.536 2.710 -0.018", "Si -1.546 -0.893 2.567", "Si 0.000 1.785 2.567", "Si 1.546 -0.893 2.567", "Si -1.573 -0.908 -2.547", "Si 0.000 1.816 -2.547", "Si 1.573 -0.908 -2.547"], "at_the_reference": ["Tl 0.000 0.000 0.000", "C -1.762 -1.017 -0.735", "C 1.762 -1.017 -0.735", "C 0.000 2.035 -0.735", "C 0.000 0.000 2.171", "Si 1.536 2.710 -0.021", "Si 3.115 -0.025 -0.021", "Si -1.579 -2.685 -0.021", "Si 1.579 -2.685 -0.021", "Si -3.115 -0.025 -0.021", "Si -1.536 2.710 -0.020", "Si -1.546 -0.892 2.564", "Si 1.546 -0.893 2.564", "Si 0.000 1.785 2.564", "Si -1.573 -0.908 -2.549", "Si 1.574 -0.909 -2.549", "Si 0.000 1.817 -2.549"]}, "run_times": ["r²SCAN relaxation of the perfect crystal, in VASP (8 atoms): 614 s on 16 vCPUs (AMD EPYC).", "r²SCAN relaxation of a fault, with single points of it and of the perfect crystal, in VASP, 2 runs (24 to 48 atoms): 314 to 863 s each on 32 vCPUs (AMD EPYC).", "a search of a guest's sites and forms on the learned potential PET-MAD (288 atoms): 193 s on 16 vCPUs (AMD EPYC).", "r²SCAN runs of the wide cell without a guest, in VASP, 2 runs (288 atoms): 1,166 to 7,071 s each on 32 vCPUs (AMD EPYC).", "r²SCAN relaxation and single point of a guest at one site, in VASP, 6 runs (288 atoms): 4,111 to 5,752 s each on 32 vCPUs (AMD EPYC).", "HSE06 single points on r²SCAN's structures, in VASP, 3 runs (288 atoms): 2,686 to 3,887 s each on 32 vCPUs (AMD EPYC).", "PBEsol search for the perfect crystal's volume, in VASP (8 atoms): 41 s on 16 vCPUs (AMD EPYC).", "PBEsol single points on r²SCAN's structures, in VASP, 3 runs (288 atoms): 458 to 499 s each on 32 vCPUs (AMD EPYC)."]}